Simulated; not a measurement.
{"reaction": "Ta((CH3)3CN)(N(CH3)2)3 + SiH2Cl2 → Ta((CH3)3CN)(N(CH3)2)2Cl + SiH2ClN(CH3)2", "what": "Exchange of ligands in the gas: N(CH3)2 on Ta changes places with Cl on the Si of SiH2Cl2.", "abbreviations": {"(CH3)3CN": "tert-butylimido, bound by N"}, "about": "One reaction of two uncharged molecules in the gas. The first is a precursor for atomic layer or chemical vapour deposition, a fragment of one or the product of its earlier exchanges, and the other a co-reactant, etchant, by-product or radical that it may meet. Such reactions run where doses overlap, and are only analogues of those on a surface. The reaction was listed by rule, so the same pair may react faster in another way, and its molecules may never have been made. Each is taken as a monomer, though some, such as BH3 and many of Al's, dimerise. Formulas show which atoms are joined, and no multiple bonds.", "method": {"program": "PySCF 2.15.1, in Gaussian basis sets with density fitting. Elements beyond Kr have scalar-relativistic core potentials, and lighter ones no relativity.", "search": "The learned potential OrbMol-v2 searched each molecule's shapes, conformers and spins. It sought the path from random guesses with the bonds half made, and by drawing the free molecules together, and followed each saddle down on both sides. Isomers of one complex are taken to interconvert freely.", "structures": "The lowest few forms of each molecule and the lowest path's saddles were relaxed in ωB97X-D3(BJ), in def2-TZVP with def2-SVP on C and H. So were that path's intermediates, and the reactants' complex and the deepest one where the potential binds them by over 34 kJ/mol, in one whole spin. That functional also gave the harmonic vibrations (by finite differences), the dipoles, the Mayer bond orders and the Hirshfeld charges, whose free atoms are spherical, spin-restricted Hartree–Fock ones.", "energies": "Single points on those structures in def2-TZVPD, with no counterpoise correction. ωB97M-V is the main method, and each molecule has the spin that is lowest in it. Open shells are unrestricted, and so is a singlet saddle, pair's complex or molecule with a partly filled d shell, where ωB97X-D3(BJ) finds that lower. Those states were tested for stability only in that functional, from which the others start. The d⁰ molecules of Cr, Ru and Os were tested too, unless a doubt says otherwise, but are taken as open shells only where all four functionals prefer that by 8 kJ/mol or more, since exact exchange favours it. Other singlet molecules are restricted and untested. r²SCAN has no exact exchange, and usually puts barriers too low. Spin–orbit coupling is left out, but for the levels of free O, OH and halogen atoms, which are from separate first-order PBE0 runs in our DFT code.", "thermal_terms": "Ideal gases at 1 bar, of rigid rotors with unscaled harmonic vibrations, each in one conformer. The entropy of modes under about 100 cm⁻¹ is damped by Grimme's formula. All the methods share these terms.", "rates": "Transition-state theory from the free reactants over each saddle, with Eckart's tunnelling. That is in series with their meeting, as hard spheres 5 Å across, and with the products' parting, by detailed balance with such a meeting (or for a single product, with its falling apart at kT/h). They're forward rates, in the limit of high pressure, with any complex in a steady state. An error of 10 kJ/mol changes one eightfold at 300 °C. The shared entropies' error can be tenfold too, and isn't in the spread."}, "known_errors": ["Against measurements on small molecules, ωB97M-V missed three of our five marks. Its reaction enthalpies are off by 7 kJ/mol on average (8%) in 27 cases with no transition metal, which passed, and by 20 (24%) in 14 with one, which missed. Its 16 rates of abstraction are off threefold on average, which passed. Its 12 other rates are off twentyfold, and their changes between like cases by 106%, which missed. The worst are its only two of transition metals: Ti(NMe2)4 with NH3 is ten million times too slow, for no known reason, and Fe(CO)4 with H2, which changes spin, 20,000 times too fast. Its 20 activation energies are off by 7 kJ/mol (42%), which missed. In that order CCSD(T), which lacks that Ti case, is off by 6%, 16%, elevenfold, eightfold and 21%. Four more cases have no calculated rate. Nearly all the rates are of silanes and germanes, and none is of Mo, W, Ru, Rh or Ir, nor of an exchange between centres, a silylation, an addition to an oxo or a transfer of O.", "In 47 random cases with a rate, most of them small, a separate search from other random starts gave one over ten times higher in 1 (2%), by 300,000 times, and over ten times lower in 2.", "DFT refines only the potential's lowest saddle for a stage, unless that fails. "], "molecules": {"Ta((CH3)3CN)(N(CH3)2)3": {"spin": "singlet", "reacting_bonds": ["Ta–N 2.00 Å, order 1.06"], "charges_e": ["Ta +0.67"], "dipole_D": 1.52, "symmetry_number": 3}, "SiH2Cl2": {"spin": "singlet", "reacting_bonds": ["Si–Cl 2.04 Å, order 1.18"], "charges_e": ["Si +0.35"], "dipole_D": 1.23, "symmetry_number": 2}, "Ta((CH3)3CN)(N(CH3)2)2Cl": {"spin": "singlet", "reacting_bonds": ["Ta–Cl 2.35 Å, order 1.00"], "charges_e": ["Ta +0.64"], "dipole_D": 2.96, "symmetry_number": 1}, "SiH2ClN(CH3)2": {"spin": "singlet", "reacting_bonds": ["Si–N 1.70 Å, order 1.21"], "charges_e": ["Si +0.36"], "dipole_D": 2.21, "symmetry_number": 1}}, "reaction_enthalpy_at_298_K_kJ_mol": {"ωB97M-V": -71.4, "PW6B95-D3(BJ)": -71.5, "PBE0-D3(BJ)": -72.7, "r²SCAN-D4": -73.2, "range": "1.8 kJ/mol, 2% of their mean size", "signs": "agree"}, "of_which_zero_point_kJ_mol": 4.0, "reaction_entropy_at_298_K_J_mol_K": 14.0, "ωB97M-V_reaction_free_energy_at_1_bar_kJ_mol": {"100 °C": -76.5, "200 °C": -77.6, "300 °C": -78.7, "400 °C": -79.7}, "paths": [{"whole_spin": "singlet", "tries": 444, "path": "The lowest found. A lower one may exist.", "stages": [{"saddle_between": "the reactants' complex and an intermediate with both the old and the new bonds, by descents on the potential, whose saddle is like this one", "imaginary_mode_cm-1": "61i", "enthalpy_over_the_free_reactants_at_298_K_kJ_mol": {"ωB97M-V": -20.9, "PW6B95-D3(BJ)": -23.6, "PBE0-D3(BJ)": -20.1, "r²SCAN-D4": -14.5, "range": "9.1 kJ/mol, 46% of their mean size", "signs": "agree"}, "of_which_zero_point_kJ_mol": 7.2, "entropy_at_298_K_J_mol_K": -193.7, "parting": ["Ta–N 2.06 Å, order 0.79", "Si–Cl 2.05 Å, order 1.10"], "forming": ["Ta–Cl 4.01 Å, order 0.00", "Si–N 2.64 Å, order 0.17"], "charge_on_the_first_reactants_atoms_e": 0.1, "structure_Å": "Ta 0.00 0.00 0.00; C -1.09 3.08 -2.28; H -0.26 3.55 -1.73; H -1.29 3.68 -3.18; H -1.99 3.09 -1.65; C -0.72 1.63 -2.66; C 0.54 1.64 -3.55; H 0.83 0.61 -3.81; H 1.38 2.11 -3.02; H 0.36 2.20 -4.48; C -1.88 0.98 -3.42; H -2.79 0.97 -2.79; H -2.11 1.52 -4.35; H -1.63 -0.06 -3.67; N -0.45 0.88 -1.46; C 2.81 -0.52 -1.24; H 2.45 0.26 -1.92; H 3.07 -1.41 -1.83; H 3.74 -0.15 -0.76; N 1.80 -0.81 -0.24; C 2.23 -1.86 0.67; H 2.42 -2.81 0.14; H 3.15 -1.58 1.21; H 1.46 -2.07 1.43; C -1.38 -2.18 1.49; H -2.32 -2.10 2.07; H -0.57 -1.87 2.17; H -1.22 -3.25 1.25; N -1.42 -1.36 0.30; C -2.54 -1.70 -0.56; H -2.49 -2.76 -0.89; H -2.55 -1.07 -1.45; H -3.51 -1.57 -0.03; C -0.99 2.43 1.56; H -2.01 2.07 1.78; H -0.74 3.19 2.33; H -1.01 2.93 0.58; N -0.02 1.35 1.56; C 0.15 0.79 2.90; H -0.82 0.46 3.33; H 0.58 1.54 3.59; H 0.84 -0.07 2.89; Cl 3.24 1.28 1.99; Si 2.18 2.67 0.93; H 1.37 3.53 1.80; H 1.66 2.17 -0.35; Cl 3.66 3.99 0.26"}, {"saddle_between": "an intermediate with both the old and the new bonds and the products' complex, by descents on the potential, whose saddle is like this one", "imaginary_mode_cm-1": "152i", "enthalpy_over_the_free_reactants_at_298_K_kJ_mol": {"ωB97M-V": -8.5, "PW6B95-D3(BJ)": -12.5, "PBE0-D3(BJ)": -9.4, "r²SCAN-D4": -4.5, "range": "8.0 kJ/mol, 92% of their mean size", "signs": "agree"}, "of_which_zero_point_kJ_mol": 11.6, "entropy_at_298_K_J_mol_K": -212.8, "parting": ["Ta–N 2.30 Å, order 0.42", "Si–Cl 2.33 Å, order 0.67"], "forming": ["Ta–Cl 2.61 Å, order 0.49", "Si–N 1.90 Å, order 0.72"], "charge_on_the_first_reactants_atoms_e": 0.19, "structure_Å": "Ta 0.00 0.00 0.00; C -1.58 2.04 -2.97; H -2.36 2.29 -2.23; H -1.69 2.72 -3.83; H -1.74 1.01 -3.31; C -0.19 2.17 -2.33; C 0.02 3.61 -1.83; H 1.01 3.71 -1.36; H -0.74 3.87 -1.08; H -0.04 4.33 -2.66; C 0.89 1.81 -3.36; H 0.78 0.76 -3.68; H 0.82 2.46 -4.25; H 1.90 1.93 -2.92; N -0.10 1.26 -1.22; C 2.69 -0.28 1.72; H 2.09 -0.76 2.50; H 2.64 0.81 1.87; H 3.73 -0.61 1.84; N 2.18 -0.62 0.38; C 3.00 0.13 -0.61; H 2.87 1.21 -0.47; H 4.06 -0.12 -0.49; H 2.69 -0.13 -1.63; C -1.55 -2.21 0.76; H -2.26 -2.33 1.60; H -0.53 -2.28 1.21; H -1.63 -3.08 0.09; N -1.73 -0.95 0.06; C -2.99 -0.83 -0.62; H -3.12 -1.63 -1.38; H -3.05 0.14 -1.13; H -3.84 -0.90 0.09; C 0.18 2.47 1.88; H -0.72 2.96 2.29; H 1.01 2.67 2.58; H 0.41 2.94 0.92; N -0.03 1.05 1.70; C -0.39 0.40 2.94; H -1.35 0.78 3.34; H 0.38 0.56 3.73; H -0.50 -0.69 2.82; Cl 1.43 -4.42 -0.04; Si 2.32 -2.49 0.05; H 3.53 -2.57 -0.80; H 2.65 -2.71 1.48; Cl 0.77 -1.91 -1.60"}], "lowest_complexes_found": [{"what": "the products' complex", "enthalpy_over_the_free_reactants_at_298_K_kJ_mol": {"ωB97M-V": -142.6, "PW6B95-D3(BJ)": -139.6, "PBE0-D3(BJ)": -136.8, "r²SCAN-D4": -129.2, "range": "13.4 kJ/mol, 10% of their mean size", "signs": "agree"}, "entropy_at_298_K_J_mol_K": -220.6, "parting": ["Ta–N 2.31 Å, order 0.42", "Si–Cl 4.78 Å, order 0.00"], "forming": ["Ta–Cl 2.39 Å, order 0.97", "Si–N 1.83 Å, order 0.82"], "other_bonds_between_the_two": ["N–Si 2.00 Å, order 0.55"], "charge_on_the_first_reactants_atoms_e": 0.36}, {"what": "an intermediate with both the old and the new bonds", "enthalpy_over_the_free_reactants_at_298_K_kJ_mol": {"ωB97M-V": -40.4, "PW6B95-D3(BJ)": -44.3, "PBE0-D3(BJ)": -42.1, "r²SCAN-D4": -36.0, "range": "8.3 kJ/mol, 20% of their mean size", "signs": "agree"}, "entropy_at_298_K_J_mol_K": -194.4, "parting": ["Ta–N 2.21 Å, order 0.52", "Si–Cl 2.18 Å, order 0.82"], "forming": ["Ta–Cl 2.67 Å, order 0.40", "Si–N 1.95 Å, order 0.66"], "charge_on_the_first_reactants_atoms_e": 0.17}]}], "rates": {"°C": [100, 200, 300, 400], "log10_rate_constant_cm3_per_molecule_and_s": {"ωB97M-V": [-16.3, -16.4, -16.4, -16.4], "PW6B95-D3(BJ)": [-15.8, -16.0, -16.0, -16.1], "PBE0-D3(BJ)": [-16.2, -16.3, -16.3, -16.3], "r²SCAN-D4": [-16.9, -16.8, -16.8, -16.7], "range": [1.1, 0.8, 0.8, 0.6]}, "ωB97M-V_log10_chance_per_collision": [-6.7, -6.8, -6.9, -6.9], "ωB97M-V_limited_at_300_°C_by": "a saddle", "ωB97M-V_tunnelling_factor_at_the_highest_saddle": [1.0, 1.0, 1.0, 1.0]}, "doubts": ["Some of these results are doubtful; see the notes after them."], "notes_on_the_results": {"doubts": ["Its highest saddle lies below the free reactants in electronic energy, where transition-state theory overstates the rate. No barrier was sought on the way into the complex before it."]}, "run_times": ["search over shapes, conformers and spins, with the learned potential OrbMol-v2, 2 runs (34 to 42 atoms): 184 to 234 s each on 16 vCPUs (AMD EPYC).", "ωB97X-D3(BJ) relaxations and vibrations, and single points in four functionals, in PySCF (42 atoms): 6,239 s on 32 vCPUs (AMD EPYC).", "search over shapes, conformers and spins, with the learned potential OrbMol-v2, 2 runs (5 to 13 atoms): 13 to 32 s each on 4 vCPUs (AMD EPYC, Intel Xeon).", "ωB97X-D3(BJ) relaxations and vibrations, and single points in four functionals, in PySCF (5 atoms): 66 s on 4 vCPUs (AMD EPYC).", "ωB97X-D3(BJ) relaxations and vibrations, and single points in four functionals, in PySCF (34 atoms): 4,824 s on 16 vCPUs (AMD EPYC).", "ωB97X-D3(BJ) relaxations and vibrations, and single points in four functionals, in PySCF (13 atoms): 227 s on 8 vCPUs (Intel Xeon).", "search for a reaction's path, with the learned potential OrbMol-v2 (47 atoms): 4,445 s on 16 vCPUs (AMD EPYC).", "ωB97X-D3(BJ) saddle search and vibrations, and single points in four functionals, in PySCF, 2 runs (47 atoms): 14,517 to 16,968 s each on 32 vCPUs (AMD EPYC).", "ωB97X-D3(BJ) relaxation of a complex, its vibrations, and single points in four functionals, in PySCF, 3 runs (47 atoms): 15,612 to 19,201 s each on 32 vCPUs (AMD EPYC).", "search for a reaction's path, with the learned potential OrbMol-v2 (47 atoms): 4,428 s on 32 vCPUs (AMD EPYC)."]}